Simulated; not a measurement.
{"material": "Fm-3m CoSi₂(111) on P6₃/mmc BN(0001)", "family": "metals on semiconductors and insulators", "design": {"substrate": "BN", "film": "CoSi2", "fit": 1}, "method": "One abrupt interface between two stoichiometric slabs in vacuum, at 0 K, with the film strained to the substrate. Indices are on the axes of each space group's standard setting. Each crystal was relaxed beforehand in r²SCAN+rVV10 in VASP. The learned potential PET-MAD ranked its faces and endings, and with D3 chose the arrangement, and but for magnetic metals and some other magnets set the film's thinning and inner displacements and each slab's far face, which DFT holds as they are. r²SCAN+rVV10 in our DFT code (PAW, 480 eV, dipole correction) relaxed up to 6 Å on each side of the interface, and the same atoms of each slab alone, for up to three pairs of endings. The values are those of the pair with the highest work of separation less the cost of its two cuts, which is the potential's less what the bare slabs gain in DFT. Band edges are those of the unstrained bulk crystals in HSE06, plus any spin–orbit shift from r²SCAN in VASP, lined up by the atoms' potentials in each slab's middle, and followed to the interface along any field there.", "check_against_measurements": {"summary": "The barriers were compared with published measurements on 249 pairs, whatever face was measured and with a pair's two barriers related by its measured gap, and were 0.45 eV off for electrons and 0.53 for holes (root mean square), with the largest misses on wide gaps. Their differences between two substrates under one metal beat predicting none, though for electrons only narrowly without the gaps of over 5 eV, but those between two metals on one substrate didn't: they were 0.44 eV off against 0.38, though 70% of those measured at 0.2 eV or more had the right sign. The works were compared with those of 62 pairs, mostly from liquid drops on ceramics or glass and then raised by 28% (the median by which the solid metals' calculated surface energies exceed their liquids' measured surface tensions), and were 0.76 J/m² too high on average, most of all on nitrides, SiC and diamond, and their differences were worse than predicting none (1.04 against 0.54 J/m²). The dipole is unchecked. Where two metals' barriers were calculated to differ by 0.65 eV or more, the measured difference was typically a third of that, so a ranking of metals is the calculation's, and may not hold in real contacts. The 25 electron barriers that were calculated at 0.6 eV or less, with 1.5 eV or more for holes, were 0.5 eV too low on average. About a fifth of the library was added after this comparison: most of its magnets, ordered alloys and semimetals, every crystal of over 24 atoms, and those with Pr, Nd or a noble gas. Eleven electron barriers with those metals, seven of them Cr's, were then 0.77 eV off, or 0.43 without Cr on BN, which was 2.2 eV too low. Three more were stopped unfinished.", "properties": {"electron barrier": {"bar": "missed, with an error in a change of substrate of 0.63 eV, against a bar of 0.40 and 1.31 for predicting no change", "least_change_taken_as_resolved": "0.65 eV"}, "hole barrier": {"bar": "missed, with an error in a change of substrate of 0.80 eV, against a bar of 0.40 and 1.71 for predicting no change", "least_change_taken_as_resolved": "0.8 eV"}}, "failed": {"a barrier's change between two metals on one substrate": "an error of 0.44 eV, against a bar of 0.40 and 0.38 for predicting no change", "work of separation": "an error in a change of 1.04 J/m², against a bar of 0.45 and 0.54 for predicting no change"}}, "known_limit": "Against measurements of liquid metals on crystals with a gap, this method's works of separation did worse than predicting no change. They are those of ideal, clean faces, and can be many times the measured ones, above all on diamond, SiC and nitrides.", "warnings": ["Nothing tests how far the two crystals would react in time, or whether this interface could be grown. Other faces, endings or oxygen contents can give very different values."], "substrate": {"formula": "BN", "space_group": "P6_3/mmc", "lattice_lengths_A": [2.502, 2.502, 6.471], "face": "(0001)", "cells_in_the_ending": 1, "outer_planes_before_relaxing": "BN, BN at 3.2 Å", "on_the_relaxed_bare_face": "each element's outermost atom lies at a depth of 0.0 Å for B and 0.0 Å for N", "hse06_gap_eV": 5.52, "r2scan_rvv10_gap_without_spin_orbit_coupling_eV": 4.72, "spin_orbit_coupling_included": false, "bare_ionisation_energy_eV": 6.58, "bare_electron_affinity_eV": 1.07}, "film": {"formula": "CoSi2", "space_group": "Fm-3m", "lattice_lengths_A": [5.308, 5.308, 5.308], "face": "(111)", "cells_in_the_ending": 1, "outer_planes_before_relaxing": "Si, Co at 0.8 Å, Si at 1.5 Å", "on_the_relaxed_bare_face": "each element's outermost atom lies at a depth of 0.0 Å for Si and 0.7 Å for Co", "note": "The lattice lengths are the unstrained crystal's, and the bare levels the strained film's.", "bare_work_function_eV": 5.22}, "fit": "4 cells of CoSi₂(111) on 9 of BN(0001), with [01-1] along [11-20], in 48.8 Å² and 156 atoms; the film is strained by +0.0% and +0.0% in the plane and +0.1% along its normal", "values": {"electron_barrier_eV": 3.67, "hole_barrier_eV": 1.85, "work_of_separation_J_per_m2": 0.37, "shortest_distance_across_A": 3.46, "interface_dipole_eV": 0.49}, "standard_errors": {}, "definitions": {"electron_barrier_eV": "The substrate's conduction edge less the Fermi level.", "hole_barrier_eV": "The Fermi level less the substrate's valence edge.", "work_of_separation_J_per_m2": "The energy to part the interface into two relaxed slabs, with the film still strained.", "shortest_distance_across_A": "The shortest distance between an atom of the substrate and one of the film.", "interface_dipole_eV": "How far joining raises the film's levels against the substrate's, from where a common vacuum level puts them."}, "search": ["the learned potential PET-MAD, with D3's dispersion, relaxed 32 placings, and has a work of separation of 0.39 J/m² for this one", "BN ends, before relaxing and in one cell of its face, in BN, BN at 3.2 Å", "CoSi₂ ends, before relaxing and in one cell of its face, in Si, Co at 0.8 Å, Si at 1.5 Å"], "other_endings": [], "bonding": "shortest distance across 3.46 Å (Si–N, the film's atom first); contacts within 1.17 times their covalent radii and 0.7 Å of both atoms' shortest: none", "structure": {"cell_A": [[7.507, 0.0, 0.0], [-3.753, 6.501, 0.0], [0.0, 0.0, 44.8]], "symbols": "B N B N B N B N B N B N B N B N B N B N B N B N B N B N B N B N B N B N B N B N B N B N B N B N B N B N B N B N B N B N B N B N B N B N B N B N B N B N B N B N B N B N B N B N B N B N B N B N B N B N B N B N B N B N Si Co Si Si Co Si Si Co Si Si Co Si Si Co Si Si Co Si Si Co Si Si Co Si Si Co Si Si Co Si Si Co Si Si Co Si Si Co Si Si Co Si Si Co Si Si Co Si", "substrate_atoms": 108, "positions_from_the_learned_potential_A": [[0.02, 1.44, 7.13], [1.27, 0.72, 7.13], [1.24, 0.71, 10.45], [-0.01, 1.44, 10.45], [0.0, 1.44, 13.82], [1.25, 0.72, 13.82], [1.25, 0.72, 17.06], [0.0, 1.44, 17.06], [-0.0, 1.44, 20.41], [1.25, 0.72, 20.41], [1.23, 0.71, 23.71], [-0.02, 1.44, 23.69], [-1.23, 3.61, 7.13], [0.02, 2.89, 7.13], [-0.01, 2.88, 10.45], [-1.26, 3.6, 10.45], [-1.25, 3.61, 13.82], [0.0, 2.89, 13.82], [0.0, 2.89, 17.06], [-1.25, 3.61, 17.06], [-1.25, 3.61, 20.41], [-0.0, 2.89, 20.41], [-0.02, 2.88, 23.7], [-1.27, 3.6, 23.7], [-2.49, 5.78, 7.13], [-1.23, 5.06, 7.13], [-1.26, 5.05, 10.45], [-2.51, 5.77, 10.45], [-2.5, 5.78, 13.82], [-1.25, 5.06, 13.82], [-1.25, 5.06, 17.06], [-2.5, 5.78, 17.06], [-2.51, 5.78, 20.41], [-1.25, 5.05, 20.41], [-1.27, 5.05, 23.7], [-2.53, 5.77, 23.7], [2.52, 1.44, 7.13], [3.77, 0.72, 7.13], [3.74, 0.71, 10.45], [2.49, 1.44, 10.45], [2.5, 1.44, 13.82], [3.75, 0.72, 13.82], [3.75, 0.72, 17.06], [2.5, 1.44, 17.06], [2.5, 1.44, 20.41], [3.75, 0.72, 20.41], [3.73, 0.71, 23.71], [2.48, 1.44, 23.71], [1.27, 3.61, 7.13], [2.52, 2.89, 7.13], [2.49, 2.88, 10.45], [1.24, 3.6, 10.45], [1.25, 3.61, 13.82], [2.5, 2.89, 13.82], [2.5, 2.89, 17.06], [1.25, 3.61, 17.06], [1.25, 3.61, 20.41], [2.5, 2.89, 20.41], [2.48, 2.88, 23.71], [1.23, 3.6, 23.69], [0.02, 5.78, 7.13], [1.27, 5.06, 7.13], [1.24, 5.05, 10.45], [-0.01, 5.77, 10.45], [0.0, 5.78, 13.82], [1.25, 5.06, 13.82], [1.25, 5.06, 17.06], [0.0, 5.78, 17.06], [-0.0, 5.78, 20.41], [1.25, 5.05, 20.41], [1.23, 5.05, 23.7], [-0.02, 5.77, 23.69], [5.02, 1.44, 7.13], [6.27, 0.72, 7.13], [6.25, 0.71, 10.45], [4.99, 1.44, 10.45], [5.0, 1.44, 13.82], [6.26, 0.72, 13.82], [6.26, 0.72, 17.06], [5.0, 1.44, 17.06], [5.0, 1.44, 20.41], [6.25, 0.72, 20.41], [6.23, 0.72, 23.71], [4.98, 1.44, 23.7], [3.77, 3.61, 7.13], [5.02, 2.89, 7.13], [5.0, 2.88, 10.45], [3.74, 3.6, 10.45], [3.75, 3.61, 13.82], [5.0, 2.89, 13.82], [5.0, 2.89, 17.06], [3.75, 3.61, 17.06], [3.75, 3.61, 20.41], [5.0, 2.89, 20.41], [4.98, 2.88, 23.71], [3.73, 3.61, 23.7], [2.52, 5.78, 7.13], [3.77, 5.06, 7.13], [3.74, 5.05, 10.45], [2.49, 5.77, 10.45], [2.5, 5.78, 13.82], [3.75, 5.06, 13.82], [3.75, 5.06, 17.06], [2.5, 5.78, 17.06], [2.5, 5.78, 20.41], [3.75, 5.05, 20.41], [3.73, 5.05, 23.71], [2.48, 5.77, 23.7], [2.35, 1.35, 37.67], [0.47, 0.26, 37.05], [-1.4, 5.68, 36.28], [0.47, 0.26, 34.75], [-1.41, 5.68, 33.98], [2.35, 1.35, 33.21], [-1.41, 5.68, 31.69], [2.34, 1.35, 30.92], [0.47, 0.27, 30.14], [2.35, 1.35, 28.64], [0.47, 0.26, 27.85], [-1.41, 5.68, 27.26], [4.22, 4.6, 37.67], [2.35, 3.51, 37.05], [4.23, 2.43, 36.28], [2.35, 3.52, 34.75], [4.22, 2.43, 33.98], [4.22, 4.6, 33.21], [4.22, 2.43, 31.69], [4.22, 4.6, 30.92], [2.35, 3.52, 30.15], [4.22, 4.6, 28.64], [2.35, 3.51, 27.85], [4.22, 2.43, 27.26], [6.1, 1.35, 37.67], [4.23, 0.26, 37.05], [2.35, 5.68, 36.28], [4.22, 0.26, 34.75], [2.35, 5.68, 33.98], [6.1, 1.35, 33.21], [2.35, 5.68, 31.69], [6.1, 1.35, 30.92], [4.22, 0.27, 30.15], [6.1, 1.35, 28.64], [4.22, 0.26, 27.86], [2.34, 5.68, 27.25], [0.47, 4.6, 37.67], [-1.4, 3.51, 37.05], [0.47, 2.43, 36.28], [-1.41, 3.52, 34.75], [0.47, 2.43, 33.98], [0.47, 4.6, 33.21], [0.47, 2.43, 31.69], [0.47, 4.6, 30.92], [-1.41, 3.52, 30.15], [0.47, 4.6, 28.64], [-1.41, 3.51, 27.86], [0.47, 2.43, 27.26]], "relaxed_positions_A": [[0.02, 1.44, 7.13], [1.27, 0.72, 7.13], [1.24, 0.71, 10.45], [-0.01, 1.44, 10.45], [0.0, 1.44, 13.82], [1.25, 0.72, 13.82], [1.25, 0.72, 17.06], [0.0, 1.44, 17.06], [-0.0, 1.44, 20.39], [1.25, 0.72, 20.39], [1.23, 0.71, 23.72], [-0.02, 1.44, 23.71], [-1.23, 3.61, 7.13], [0.02, 2.89, 7.13], [-0.01, 2.88, 10.45], [-1.26, 3.6, 10.45], [-1.25, 3.61, 13.82], [0.0, 2.89, 13.82], [0.0, 2.89, 17.06], [-1.25, 3.61, 17.06], [-1.26, 3.61, 20.39], [-0.0, 2.89, 20.39], [-0.02, 2.88, 23.7], [-1.27, 3.6, 23.68], [-2.49, 5.78, 7.13], [-1.23, 5.06, 7.13], [-1.26, 5.05, 10.45], [-2.51, 5.77, 10.45], [-2.5, 5.78, 13.82], [-1.25, 5.06, 13.82], [-1.25, 5.06, 17.06], [-2.5, 5.78, 17.06], [-2.51, 5.78, 20.39], [-1.26, 5.06, 20.39], [-1.27, 5.05, 23.7], [-2.52, 5.77, 23.71], [2.52, 1.44, 7.13], [3.77, 0.72, 7.13], [3.74, 0.71, 10.45], [2.49, 1.44, 10.45], [2.5, 1.44, 13.82], [3.75, 0.72, 13.82], [3.75, 0.72, 17.06], [2.5, 1.44, 17.06], [2.5, 1.44, 20.39], [3.75, 0.72, 20.39], [3.73, 0.71, 23.72], [2.48, 1.44, 23.73], [1.27, 3.61, 7.13], [2.52, 2.89, 7.13], [2.49, 2.88, 10.45], [1.24, 3.6, 10.45], [1.25, 3.61, 13.82], [2.5, 2.89, 13.82], [2.5, 2.89, 17.06], [1.25, 3.61, 17.06], [1.25, 3.61, 20.39], [2.5, 2.89, 20.39], [2.48, 2.88, 23.72], [1.23, 3.6, 23.71], [0.02, 5.78, 7.13], [1.27, 5.06, 7.13], [1.24, 5.05, 10.45], [-0.01, 5.77, 10.45], [0.0, 5.78, 13.82], [1.25, 5.06, 13.82], [1.25, 5.06, 17.06], [0.0, 5.78, 17.06], [-0.0, 5.78, 20.39], [1.25, 5.05, 20.39], [1.23, 5.05, 23.71], [-0.02, 5.77, 23.71], [5.02, 1.44, 7.13], [6.27, 0.72, 7.13], [6.25, 0.71, 10.45], [4.99, 1.44, 10.45], [5.0, 1.44, 13.82], [6.26, 0.72, 13.82], [6.26, 0.72, 17.06], [5.0, 1.44, 17.06], [5.0, 1.44, 20.39], [6.25, 0.72, 20.39], [6.23, 0.72, 23.72], [4.98, 1.44, 23.71], [3.77, 3.61, 7.13], [5.02, 2.89, 7.13], [5.0, 2.88, 10.45], [3.74, 3.6, 10.45], [3.75, 3.61, 13.82], [5.0, 2.89, 13.82], [5.0, 2.89, 17.06], [3.75, 3.61, 17.06], [3.75, 3.61, 20.39], [5.0, 2.89, 20.39], [4.99, 2.88, 23.7], [3.73, 3.6, 23.71], [2.52, 5.78, 7.13], [3.77, 5.06, 7.13], [3.74, 5.05, 10.45], [2.49, 5.77, 10.45], [2.5, 5.78, 13.82], [3.75, 5.06, 13.82], [3.75, 5.06, 17.06], [2.5, 5.78, 17.06], [2.5, 5.78, 20.39], [3.75, 5.05, 20.39], [3.73, 5.05, 23.72], [2.48, 5.77, 23.73], [2.37, 1.33, 37.63], [0.49, 0.25, 37.01], [-1.38, 5.67, 36.23], [0.49, 0.25, 34.71], [-1.39, 5.67, 33.94], [2.37, 1.34, 33.17], [-1.41, 5.68, 31.63], [2.35, 1.35, 30.89], [0.47, 0.26, 30.11], [2.34, 1.35, 28.59], [0.47, 0.27, 27.83], [-1.41, 5.68, 27.18], [4.24, 4.58, 37.63], [2.37, 3.5, 37.01], [4.25, 2.42, 36.23], [2.37, 3.5, 34.71], [4.24, 2.42, 33.94], [4.25, 4.59, 33.17], [4.22, 2.43, 31.63], [4.22, 4.6, 30.89], [2.35, 3.51, 30.11], [4.22, 4.6, 28.58], [2.34, 3.52, 27.83], [4.22, 2.43, 27.17], [6.12, 1.33, 37.63], [4.25, 0.25, 37.01], [2.37, 5.67, 36.23], [4.25, 0.25, 34.71], [2.37, 5.67, 33.94], [6.12, 1.34, 33.17], [2.34, 5.68, 31.63], [6.1, 1.35, 30.89], [4.23, 0.26, 30.11], [6.1, 1.35, 28.58], [4.22, 0.27, 27.83], [2.35, 5.68, 27.18], [0.49, 4.58, 37.63], [-1.38, 3.5, 37.01], [0.49, 2.42, 36.23], [-1.38, 3.5, 34.71], [0.49, 2.42, 33.94], [0.49, 4.59, 33.17], [0.47, 2.43, 31.63], [0.47, 4.6, 30.89], [-1.4, 3.51, 30.11], [0.47, 4.6, 28.58], [-1.41, 3.52, 27.82], [0.47, 2.43, 27.18]], "largest_force_eV_per_A": 0.078}, "run_times": ["structure search with the learned potential PET-MAD and D3 (156 atoms): 432 s on 16 vCPUs (AMD EPYC).", "r²SCAN+rVV10 potentials and edges of a bulk crystal in our DFT code (4 atoms): 3 s on 16 vCPUs (AMD EPYC).", "HSE06 band edges of a bulk crystal in our DFT code (4 atoms): 4 s on 16 vCPUs (AMD EPYC).", "r²SCAN+rVV10 relaxation of a slab in our DFT code, 3 runs (48 to 156 atoms): 50 to 511 s each on 16 vCPUs (AMD EPYC, Intel Xeon).", "r²SCAN+rVV10 single point of a slab in our DFT code, 3 runs (48 to 156 atoms): 44 to 213 s each on 16 vCPUs (AMD EPYC)."]}